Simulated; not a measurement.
{"formula": "MnSe2", "space_group": "R-3m", "property": "Bader charges", "method": {"name": "r²SCAN+rVV10, with Bader's analysis of the density", "program": "our DFT code", "known_error": "In our tests on over 100 crystals, our DFT code's and VASP's mean charges of an element differed by 0.01 e in the median, and by about 0.3 e at most, in perchlorates, where our DFT code's match a calculation with all the electrons."}, "notes": ["A Bader charge is not an oxidation state: in a salt it's usually smaller, and in an alloy it also counts how the atoms share the space.", "Our own script averages the atoms' charges, and gives any maximum of the density on a bond between two like atoms of a non-metal or metalloid to those atoms.", "Electrons between the atoms, as in an electride, count as an atom's unless the density has a maximum there.", "The remaining notes are on the crystal's structure and ground state.", "Without a U, r²SCAN+rVV10 can turn an insulating sulfide or selenide with moments into a metal, as r²SCAN did GaV₄S₈ in our tests, though most such metals had no gap in HSE06 either.", "r²SCAN+rVV10 can give a metal moments that are too large, or that the real one lacks, and can choose the wrong order.", "r²SCAN's large moments on Mn made several metals' volumes over 5% too large in our tests."], "caution": "The crystal's structure or ground state is in some doubt; see the notes after the results.", "structure": {"cell": {"a": 3.541, "c": 17.803}, "sites": [["Mn", "3a", 0, 0, 0], ["Se", "6c", "1/3", "-1/3", 0.4121]], "relaxed_in": "r²SCAN+rVV10", "starting_structure": "a guess, made by putting other elements into another crystal's structure, and relaxing or resizing it with learned potentials"}, "values": {"mean_charges_e": {"Mn": 1.15, "Se": -0.58}, "mean_basin_volumes_Å3": {"Mn": 10.1, "Se": 27.2}}, "ground_state": {"method": "r²SCAN+rVV10", "program": "our DFT code", "energy_above_hull_meV_per_atom": 6, "magnetic_order": "ferromagnetic"}, "notes_on_the_results": {"notes": ["The remaining notes are on the crystal's structure and ground state.", "The crystal's relaxation moved far from the starting structure.", "The crystal lies 6 meV per atom above another structure of this formula, one built by analogy with a form of VSe₂, in space group P-3m1."]}, "run_times": {"this_property": ["Our DFT code, r²SCAN+rVV10 single point with Bader charges (12 atoms, 800 k-points, spin-polarised): 2.0 min on 16 vCPUs (AMD EPYC)."]}}